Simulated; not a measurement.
{"material": "Pm-3n Mo₃Si(100) on I4₁/a SrMoO₄(101)", "family": "metals on semiconductors and insulators", "design": {"substrate": "SrMoO4", "film": "Mo3Si", "fit": 1}, "method": "One abrupt interface between two stoichiometric slabs in vacuum, at 0 K, with the film strained to the substrate. Indices are on the axes of each space group's standard setting. Each crystal was relaxed beforehand in r²SCAN+rVV10 in VASP. The learned potential PET-MAD ranked its faces and endings, and with D3 chose the arrangement, and but for magnetic metals and some other magnets set the film's thinning and inner displacements and each slab's far face, which DFT holds as they are. r²SCAN+rVV10 in our DFT code (PAW, 480 eV, dipole correction) relaxed up to 6 Å on each side of the interface, and the same atoms of each slab alone, for up to three pairs of endings. The values are those of the pair with the highest work of separation less the cost of its two cuts, which is the potential's less what the bare slabs gain in DFT. Band edges are those of the unstrained bulk crystals in HSE06, plus any spin–orbit shift from r²SCAN in VASP, lined up by the atoms' potentials in each slab's middle, and followed to the interface along any field there.", "check_against_measurements": {"summary": "The barriers were compared with published measurements on 249 pairs, whatever face was measured and with a pair's two barriers related by its measured gap, and were 0.45 eV off for electrons and 0.53 for holes (root mean square), with the largest misses on wide gaps. Their differences between two substrates under one metal beat predicting none, though for electrons only narrowly without the gaps of over 5 eV, but those between two metals on one substrate didn't: they were 0.44 eV off against 0.38, though 70% of those measured at 0.2 eV or more had the right sign. The works were compared with those of 62 pairs, mostly from liquid drops on ceramics or glass and then raised by 28% (the median by which the solid metals' calculated surface energies exceed their liquids' measured surface tensions), and were 0.76 J/m² too high on average, most of all on nitrides, SiC and diamond, and their differences were worse than predicting none (1.04 against 0.54 J/m²). The dipole is unchecked. Where two metals' barriers were calculated to differ by 0.65 eV or more, the measured difference was typically a third of that, so a ranking of metals is the calculation's, and may not hold in real contacts. The 25 electron barriers that were calculated at 0.6 eV or less, with 1.5 eV or more for holes, were 0.5 eV too low on average. About a fifth of the library was added after this comparison: most of its magnets, ordered alloys and semimetals, every crystal of over 24 atoms, and those with Pr, Nd or a noble gas. Eleven electron barriers with those metals, seven of them Cr's, were then 0.77 eV off, or 0.43 without Cr on BN, which was 2.2 eV too low. Three more were stopped unfinished.", "properties": {"electron barrier": {"bar": "missed, with an error in a change of substrate of 0.63 eV, against a bar of 0.40 and 1.31 for predicting no change", "least_change_taken_as_resolved": "0.65 eV"}, "hole barrier": {"bar": "missed, with an error in a change of substrate of 0.80 eV, against a bar of 0.40 and 1.71 for predicting no change", "least_change_taken_as_resolved": "0.8 eV"}}, "failed": {"a barrier's change between two metals on one substrate": "an error of 0.44 eV, against a bar of 0.40 and 0.38 for predicting no change", "work of separation": "an error in a change of 1.04 J/m², against a bar of 0.45 and 0.54 for predicting no change"}}, "known_limit": "Against measurements of liquid metals on crystals with a gap, this method's works of separation did worse than predicting no change. They are those of ideal, clean faces, and can be many times the measured ones, above all on diamond, SiC and nitrides. Our DFT code often warns that a k-mesh, which is shifted off Γ, lacks the crystal's symmetry. For 107 bulk crystals with that warning, the HSE06 gaps were within 0.1 eV of VASP's. Its effect on the slabs is untested.", "warnings": ["Nothing tests how far the two crystals would react in time, or whether this interface could be grown. Other faces, endings or oxygen contents can give very different values."], "substrate": {"formula": "SrMoO4", "space_group": "I4_1/a", "lattice_lengths_A": [5.392, 5.392, 11.893], "face": "(101)", "cells_in_the_ending": 1, "outer_planes_before_relaxing": "SrO, O at 0.5 Å, O at 0.9 Å, MoO at 1.4 Å", "on_the_relaxed_bare_face": "each element's outermost atom lies at a depth of 0.0 Å for O, 0.3 Å for Sr and 1.2 Å for Mo", "hse06_gap_eV": 5.18, "r2scan_rvv10_gap_without_spin_orbit_coupling_eV": 4.1, "spin_orbit_coupling_included": true, "bare_ionisation_energy_eV": 6.68, "bare_electron_affinity_eV": 1.5}, "film": {"formula": "Mo3Si", "space_group": "Pm-3n", "lattice_lengths_A": [4.884, 4.884, 4.884], "face": "(100)", "cells_in_the_ending": 1, "outer_planes_before_relaxing": "Mo, Mo₂Si at 1.2 Å, Mo at 2.4 Å", "on_the_relaxed_bare_face": "each element's outermost atom lies at a depth of 0.0 Å for Mo and 0.9 Å for Si", "note": "The lattice lengths are the unstrained crystal's, and the bare levels the strained film's.", "bare_work_function_eV": 4.13}, "fit": "3 cells of Mo₃Si(100) on 2 of SrMoO₄(101), with [011] along [11-1], in 70.4 Å² and 156 atoms; the film is strained by +3.4% and −4.9% in the plane and +0.5% along its normal", "values": {"electron_barrier_eV": 0.71, "hole_barrier_eV": 4.48, "work_of_separation_J_per_m2": 1.07, "shortest_distance_across_A": 2.07, "interface_dipole_eV": 1.93}, "standard_errors": {}, "definitions": {"electron_barrier_eV": "The substrate's conduction edge less the Fermi level.", "hole_barrier_eV": "The Fermi level less the substrate's valence edge.", "work_of_separation_J_per_m2": "The energy to part the interface into two relaxed slabs, with the film still strained.", "shortest_distance_across_A": "The shortest distance between an atom of the substrate and one of the film.", "interface_dipole_eV": "How far joining raises the film's levels against the substrate's, from where a common vacuum level puts them."}, "search": ["the learned potential PET-MAD, with D3's dispersion, relaxed 32 placings of 2 pairs of endings, and has a work of separation of 1.11 J/m² for this one", "SrMoO₄ ends, before relaxing and in one cell of its face, in SrO, O at 0.5 Å, O at 0.9 Å, MoO at 1.4 Å", "Mo₃Si ends, before relaxing and in one cell of its face, in Mo, Mo₂Si at 1.2 Å, Mo at 2.4 Å"], "other_endings": ["in the same DFT with Mo₃Si ending in Mo₂Si, Mo at 1.2 Å, Mo₂Si at 2.4 Å, which ranks 0.37 J/m² behind: electron barrier 1.20 eV, hole barrier 3.98 eV, dipole +2.00 eV and work of separation 0.89 J/m², with a bare work function of 4.70 eV for Mo₃Si and Mo–O nearest across (its joined cell's furthest atom, of O, moved 0.49 Å)"], "bonding": "shortest distance across 2.07 Å (Mo–O, the film's atom first); contacts within 1.17 times their covalent radii and 0.7 Å of both atoms' shortest: Mo–O 4.3 per nm² at 2.07–2.18 Å, Si–Sr 1.4 per nm² at 3.18 Å, Mo–Sr 2.8 per nm² at 3.39–3.48 Å", "structure": {"cell_A": [[-2.696, 6.529, 0.0], [-8.088, -6.529, 0.0], [0.0, 0.0, 44.8]], "symbols": "Sr O O O Mo O O Mo O O O Sr Sr O O O Mo O O Mo O O O Sr Sr O O O Mo O O Mo O O O Sr Sr O O O Mo O O Mo O O O Sr Sr O O O Mo O O Mo O O O Sr Sr O O O Mo O O Mo O O O Sr Sr O O O Mo O O Mo O O O Sr Sr O O O Mo O O Mo O O O Sr Mo Mo Si Mo Mo Mo Si Mo Mo Mo Si Mo Mo Mo Si Mo Mo Mo Si Mo Mo Mo Si Mo Mo Mo Si Mo Mo Mo Si Mo Mo Mo Si Mo Mo Mo Si Mo Mo Mo Si Mo Mo Mo Si Mo Mo Mo Si Mo Mo Mo Si Mo Mo Mo Si Mo", "substrate_atoms": 96, "positions_from_the_learned_potential_A": [[-2.64, 1.5, 7.14], [-6.44, -0.4, 6.84], [-2.08, 3.85, 7.22], [-7.42, -3.73, 7.75], [-2.69, 5.31, 7.98], [-9.39, -0.14, 8.31], [-1.27, 1.33, 9.13], [-8.08, -3.98, 9.35], [-6.2, -1.6, 9.53], [-8.85, -2.56, 10.09], [-4.06, 1.98, 10.4], [-8.09, -0.19, 10.56], [-2.7, 3.67, 11.78], [-1.27, 1.54, 11.91], [-10.02, -0.45, 12.25], [-7.33, -1.38, 12.67], [-8.09, -5.57, 13.0], [-4.12, 2.17, 13.29], [-9.36, -2.95, 13.94], [-8.09, -1.74, 14.23], [-0.76, 0.6, 14.57], [-8.85, -0.33, 14.99], [-6.82, -2.32, 15.33], [-2.7, 2.08, 15.46], [-2.7, 5.9, 16.69], [-9.36, -2.76, 16.82], [-4.63, 1.77, 17.16], [-1.93, 0.85, 17.58], [-8.09, -3.34, 17.91], [-6.82, -2.13, 18.2], [-9.36, -0.73, 18.85], [-2.7, 0.48, 19.14], [-8.85, -3.71, 19.48], [-3.46, 1.9, 19.9], [-6.8, -0.09, 20.24], [-2.73, 4.3, 20.31], [-8.12, -4.94, 21.5], [-9.45, -0.58, 21.69], [-7.29, -2.52, 22.03], [-1.94, 3.03, 22.44], [-8.12, -1.11, 22.73], [-1.49, 0.18, 23.18], [-4.02, 1.69, 23.89], [-2.69, 2.86, 24.02], [-8.83, -1.45, 24.31], [-3.41, 4.35, 24.59], [-1.47, 2.32, 25.25], [-5.41, -0.07, 24.92], [-8.03, 1.5, 7.14], [-1.05, -0.4, 6.84], [-4.77, -2.68, 7.22], [-4.72, 2.8, 7.75], [-5.39, -1.22, 7.98], [-3.99, -0.14, 8.31], [-6.66, 1.33, 9.13], [-5.38, 2.55, 9.35], [-3.5, 4.92, 9.53], [-3.46, -2.56, 10.09], [-6.76, -4.55, 10.4], [-2.7, -0.19, 10.56], [-5.39, -2.86, 11.78], [-6.66, 1.54, 11.91], [-4.63, -0.45, 12.25], [-1.93, -1.38, 12.67], [-5.39, 0.96, 13.0], [-6.82, -4.36, 13.29], [-3.97, -2.95, 13.94], [-2.7, -1.74, 14.23], [-6.15, 0.6, 14.57], [-3.46, -0.33, 14.99], [-4.12, 4.21, 15.33], [-8.09, 2.08, 15.46], [-5.39, -0.63, 16.69], [-3.97, -2.76, 16.82], [-7.33, -4.76, 17.16], [-7.33, 0.85, 17.58], [-5.39, 3.19, 17.91], [-4.12, 4.4, 18.2], [-3.97, -0.73, 18.85], [-8.09, 0.48, 19.14], [-6.15, 2.82, 19.48], [-6.15, -4.63, 19.9], [-1.48, -0.12, 20.28], [-5.38, -2.24, 20.36], [-5.37, 1.6, 21.55], [-4.08, -0.65, 22.29], [-4.64, 4.03, 22.2], [-4.52, -3.52, 22.57], [-2.63, -1.17, 23.16], [-6.93, 0.19, 23.02], [-6.86, -4.93, 23.68], [-5.45, -3.92, 24.02], [-3.21, -1.32, 24.93], [-6.0, -2.43, 24.73], [-7.17, 1.76, 25.3], [-8.05, -6.46, 25.17], [-5.09, -2.76, 37.84], [-7.28, -1.75, 37.84], [-5.28, -0.08, 37.96], [-3.04, -1.17, 37.02], [-5.74, -1.15, 35.56], [-4.82, 1.0, 35.56], [-6.63, 3.19, 35.58], [-3.04, -1.16, 34.42], [-5.06, -2.79, 33.18], [-7.31, -1.71, 33.18], [-5.28, -0.08, 33.18], [-3.04, -1.16, 31.96], [-5.74, -1.16, 30.73], [-4.82, 1.0, 30.74], [-6.63, 3.2, 30.75], [-3.03, -1.17, 29.48], [-5.05, -2.78, 28.34], [-7.32, -1.7, 28.35], [-5.26, -0.08, 28.2], [-3.02, -1.42, 27.08], [-3.29, 1.59, 37.84], [-5.48, 2.6, 37.84], [-3.49, 4.28, 37.96], [-9.33, -3.34, 37.02], [-3.95, 3.2, 35.56], [-3.02, 5.35, 35.56], [-2.14, 1.01, 35.58], [-9.33, -3.34, 34.42], [-3.26, 1.56, 33.18], [-5.51, 2.64, 33.18], [-3.49, 4.28, 33.18], [-9.33, -3.34, 31.98], [-3.95, 3.2, 30.73], [-3.02, 5.35, 30.75], [-2.14, 1.01, 30.76], [-9.33, -3.35, 29.5], [-3.23, 1.57, 28.37], [-5.48, 2.63, 28.36], [-3.46, 4.27, 28.2], [-9.29, -3.26, 27.12], [-9.58, -0.58, 37.84], [-0.99, 0.43, 37.84], [-7.08, -4.43, 37.96], [-7.53, 1.01, 37.02], [-7.54, -5.51, 35.56], [-6.62, -3.35, 35.56], [-8.43, -1.16, 35.58], [-7.53, 1.01, 34.42], [-9.55, -0.62, 33.18], [-1.02, 0.47, 33.18], [-7.08, -4.43, 33.18], [-7.53, 1.01, 31.99], [-7.54, -5.51, 30.75], [-6.62, -3.35, 30.74], [-8.43, -1.17, 30.75], [-7.53, 1.02, 29.55], [-9.55, -0.59, 28.38], [-1.02, 0.42, 28.4], [-7.12, -4.41, 28.21], [-7.57, 1.07, 27.2]], "relaxed_positions_A": [[-2.64, 1.5, 7.14], [-6.44, -0.4, 6.84], [-2.08, 3.85, 7.22], [-7.42, -3.73, 7.75], [-2.69, 5.31, 7.98], [-9.39, -0.14, 8.31], [-1.27, 1.33, 9.13], [-8.08, -3.98, 9.35], [-6.2, -1.6, 9.53], [-8.85, -2.56, 10.09], [-4.06, 1.98, 10.4], [-8.09, -0.19, 10.56], [-2.7, 3.67, 11.78], [-1.27, 1.54, 11.91], [-10.02, -0.45, 12.25], [-7.33, -1.38, 12.67], [-8.09, -5.57, 13.0], [-4.12, 2.17, 13.29], [-9.36, -2.95, 13.94], [-8.09, -1.74, 14.23], [-0.76, 0.6, 14.57], [-8.85, -0.33, 14.99], [-6.82, -2.32, 15.33], [-2.7, 2.08, 15.46], [-2.7, 5.9, 16.69], [-9.36, -2.76, 16.82], [-4.63, 1.77, 17.16], [-1.93, 0.85, 17.58], [-8.09, -3.34, 17.91], [-6.82, -2.13, 18.2], [-9.36, -0.73, 18.85], [-2.7, 0.48, 19.14], [-8.85, -3.71, 19.48], [-3.46, 1.9, 19.9], [-6.8, -0.1, 20.22], [-2.73, 4.31, 20.36], [-8.13, -4.93, 21.54], [-9.43, -0.55, 21.65], [-7.32, -2.53, 22.0], [-1.95, 3.03, 22.42], [-8.13, -1.11, 22.72], [-1.51, 0.18, 23.16], [-4.04, 1.7, 23.89], [-2.72, 2.88, 24.01], [-8.86, -1.46, 24.27], [-3.46, 4.39, 24.52], [-1.5, 2.35, 25.23], [-5.4, -0.08, 24.98], [-8.03, 1.5, 7.14], [-1.05, -0.4, 6.84], [-4.77, -2.68, 7.22], [-4.72, 2.8, 7.75], [-5.39, -1.22, 7.98], [-3.99, -0.14, 8.31], [-6.66, 1.33, 9.13], [-5.38, 2.55, 9.35], [-3.5, 4.92, 9.53], [-3.46, -2.56, 10.09], [-6.76, -4.55, 10.4], [-2.7, -0.19, 10.56], [-5.39, -2.86, 11.78], [-6.66, 1.54, 11.91], [-4.63, -0.45, 12.25], [-1.93, -1.38, 12.67], [-5.39, 0.96, 13.0], [-6.82, -4.36, 13.29], [-3.97, -2.95, 13.94], [-2.7, -1.74, 14.23], [-6.15, 0.6, 14.57], [-3.46, -0.33, 14.99], [-4.12, 4.21, 15.33], [-8.09, 2.08, 15.46], [-5.39, -0.63, 16.69], [-3.97, -2.76, 16.82], [-7.33, -4.76, 17.16], [-7.33, 0.85, 17.58], [-5.39, 3.19, 17.91], [-4.12, 4.4, 18.2], [-3.97, -0.73, 18.85], [-8.09, 0.48, 19.14], [-6.15, 2.82, 19.48], [-6.15, -4.63, 19.9], [-1.47, -0.11, 20.26], [-5.35, -2.24, 20.44], [-5.35, 1.59, 21.61], [-4.07, -0.64, 22.27], [-4.67, 4.03, 22.15], [-4.53, -3.55, 22.55], [-2.63, -1.18, 23.17], [-6.92, 0.16, 23.02], [-6.88, -4.94, 23.67], [-5.46, -3.93, 24.02], [-3.22, -1.32, 24.92], [-6.02, -2.43, 24.7], [-7.2, 1.73, 25.3], [-8.06, -6.44, 25.17], [-5.08, -2.77, 37.85], [-7.27, -1.76, 37.85], [-5.28, -0.09, 37.96], [-3.03, -1.18, 37.03], [-5.74, -1.17, 35.57], [-4.81, 0.98, 35.57], [-6.62, 3.18, 35.59], [-3.03, -1.18, 34.43], [-5.05, -2.81, 33.18], [-7.3, -1.72, 33.18], [-5.28, -0.09, 33.18], [-3.03, -1.18, 31.96], [-5.73, -1.17, 30.71], [-4.82, 0.98, 30.71], [-6.62, 3.18, 30.74], [-3.02, -1.18, 29.52], [-5.05, -2.79, 28.35], [-7.31, -1.7, 28.33], [-5.26, -0.09, 28.16], [-2.98, -1.34, 27.09], [-3.29, 1.58, 37.85], [-5.47, 2.59, 37.85], [-3.48, 4.26, 37.96], [-9.32, -3.36, 37.03], [-3.94, 3.18, 35.57], [-3.02, 5.34, 35.57], [-2.13, 1.0, 35.59], [-9.32, -3.36, 34.43], [-3.25, 1.54, 33.18], [-5.5, 2.63, 33.18], [-3.48, 4.26, 33.18], [-9.32, -3.36, 31.97], [-3.94, 3.18, 30.71], [-3.02, 5.33, 30.72], [-2.14, 1.0, 30.74], [-9.32, -3.36, 29.52], [-3.25, 1.53, 28.33], [-5.5, 2.63, 28.35], [-3.45, 4.24, 28.14], [-9.29, -3.33, 27.13], [-9.58, -0.6, 37.85], [-0.98, 0.41, 37.85], [-7.07, -4.44, 37.96], [-7.52, 1.0, 37.03], [-7.53, -5.52, 35.57], [-6.61, -3.37, 35.57], [-8.42, -1.18, 35.59], [-7.52, 1.0, 34.43], [-9.54, -0.63, 33.18], [-1.01, 0.45, 33.18], [-7.07, -4.44, 33.18], [-7.53, 1.0, 31.98], [-7.54, -5.52, 30.72], [-6.62, -3.37, 30.71], [-8.42, -1.19, 30.74], [-7.53, 1.01, 29.57], [-9.54, -0.62, 28.35], [-1.01, 0.41, 28.39], [-7.11, -4.42, 28.13], [-7.56, 1.08, 27.23]], "largest_force_eV_per_A": 0.052}, "run_times": ["structure search with the learned potential PET-MAD and D3 (156 atoms): 466 s on 16 vCPUs (AMD EPYC).", "r²SCAN+rVV10 potentials and edges of a bulk crystal in our DFT code (12 atoms): 10 s on 16 vCPUs (Intel Xeon).", "HSE06 band edges of a bulk crystal in our DFT code (12 atoms): 11 s on 16 vCPUs (AMD EPYC).", "r²SCAN+rVV10 relaxation of a slab in our DFT code, 5 runs (60 to 156 atoms): 115 to 732 s each on 16 vCPUs (Intel Xeon).", "r²SCAN+rVV10 single point of a slab in our DFT code, 2 runs (156 atoms): 195 to 215 s each on 60 vCPUs (Intel Xeon).", "r²SCAN+rVV10 single point of a slab in our DFT code, 3 runs (60 to 96 atoms): 71 to 161 s each on 16 vCPUs (Intel Xeon)."]}